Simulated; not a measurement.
{"property": "local vibrational modes of a defect", "host": "bixbyite Y₂O₃", "formula": "Y2O3", "defect": "Si on a site of Y paired with Si on a site of Y", "symbol": "Si_Y–Si_Y", "charge": "+2", "space_group_of_the_host": "Ia-3", "series": ["Local modes of Si on a site of Y paired with another defect, in bixbyite Y₂O₃", "Local modes of Si_Y–Si_Y in bixbyite Y₂O₃, by charge", "Local modes of Si_Y–Si_Y(+2) across hosts"], "method": "Every value is calculated by DFT, and not measured, in the plane-wave PAW program VASP 6.6.1, and is in the meta-GGA r²SCAN unless it's under another method's name. The cell has 80 sites, on the lattice of r²SCAN in our DFT code, with one mean-value k-point, a cutoff of 500 eV and the PAW files O_GW_new, Si and Y_sv. Its charge has a uniform background, and its forces no correction for that. Each run began with a rough one in PBEsol, from neutral atoms, whose mismatch in charge can set off a BRMIX warning there. The form and spin that it starts from were the lowest at this charge in HSE06, in a search of many sites, shapes and spins in our DFT code, on an earlier build, in which this charge is stable for some Fermi levels. That leaves out states whose carrier spreads into the host's bands. Such a search misses a lower form in about 4% of cases. r²SCAN relaxed that start, and moved each light atom (Si#2 and Si#1) by ±0.02 Å along three axes. The other force constants began as the perfect supercell's in r²SCAN, with guessed springs for new bonds. Those that a local mode needs were then calculated, by further moves along it, until at least 95% of it lay along calculated moves. That analysis is by our own code. To compare methods, the screened hybrid HSE06 and the GGAs PBEsol and RPBE were each set to relax the defect in that cell, and to move it there along the highest of those modes, up to three (only the highest of a degenerate set), allowing for a small change in their shape. All keep that one lattice. Each method's own would change its values. There is no dispersion term, spin–orbit coupling, temperature or zero-point expansion of the lattice.", "lab_check": "For modes of heavier atoms, r²SCAN passed a check against 45 measured lines in semiconductors, with none in an oxide. It found no mode for one. Its harmonic values of the rest were 2.0% off on average and 9% at worst, and its changes between defects in one host were 8% off, with the right sign in 269 of the 270 that were over 3%. HSE06 was about 2% off, and PBEsol and RPBE 3 to 4% too low. Over both H and heavier atoms, 45 isotope shifts were 4.6% off. Most of the measured lines were read in abstracts, reviews and tables, and no mode in a gap of the host's bands was among them.", "known_error": "In 95 defects in oxides, nitrides and other crystals with wide gaps, a cell of about twice this size changed local modes by 0.5% on average and 2.6% at most, but for one that relaxed otherwise. A 2×2×2 k-mesh changed those of about 120 defects by 0.2% on average and 3% at most. Harder PAW files at 950 eV changed 115 defects' modes by 0.5% on average and 7% at most. Moving every atom changed three defects' by at most 0.2%. A mode near a band's edge can count as local in one cell and not in another, and one can be missed if it's weakly localised, above all in a gap, or if it lies mostly on a displaced neighbour. Under 1,000 cm⁻¹ HSE06's values, which come from its forces, are now and then rough. ", "definitions": "A local mode here lies outside the perfect crystal's phonon bands (over 1% above their top, or in a gap and 2.5% clear of them), and has at least 30% of its kinetic energy on the light atoms and their neighbours. The defect's other atoms may have modes of their own, which are given apart, and only where they were calculated and lie over 2% above the bands. The point group is that of the atoms within about 3 Å of the defect, to 0.05 Å. Modes that it makes degenerate are given as one, at their mean, since the cell's shape and its k-points can split them, and can lower the point group too. Wavenumbers are harmonic unless they're called anharmonic, and are for each element's commonest isotope. Whether a mode shows in infrared absorption or Raman scattering isn't calculated. A light atom's force constants and own wavenumbers are with every other atom held, along its three principal axes, and aren't lines of a spectrum. Its quartiles are those of the wavenumbers among which its kinetic energy along that axis is shared once all atoms move. Inside the host's bands these are rough, since they rest mostly on the perfect crystal's force constants, and are no sharp lines. A small v is a vacancy.", "structure_in_r²SCAN": {"shape": "One Si lies 0.41 Å from a 6-fold site of Y, with 4 O at 1.66 to 1.69 Å. One Si lies 0.43 Å from a 6-fold site of Y, with 4 O at 1.66 to 1.69 Å. Those two atoms are 3.90 Å apart.", "point_group": "C1", "atoms_Å": {"Si#1": "0.000 0.000 0.000", "Si#2": "-0.096 -2.763 2.746", "O#3": "1.200 -0.798 0.820", "O#4": "-1.285 -2.050 1.832", "O#5": "-0.976 -3.820 3.718", "O#6": "-0.895 0.925 1.089", "O#7": "0.941 0.970 -1.015", "O#8": "0.991 -1.852 3.664", "O#9": "-0.882 -1.052 -0.987", "O#10": "0.881 -3.758 1.786"}, "largest_force_left_eV/Å": 0.005}, "electrons_in_r²SCAN": {"net_spin_μB": 0, "least_gap_within_one_spin_at_the_k_point_eV": 4.24, "energies_of_other_net_spins_above_it_unrelaxed_eV": {"2 μB": 4.29}}, "top_of_the_host's_phonon_bands_in_r²SCAN": "619 cm⁻¹, from the force constants of a perfect cell of 160 sites. Those lack the long-range field of the longest longitudinal optical waves, which may lie higher, or in a gap. Without that field a gap among the optical bands can also close, and a mode in it then isn't listed.", "local_modes": [{"r²SCAN_wavenumber_cm⁻¹": 854, "degeneracy": 1, "lies": "38% above the host's phonon bands", "shares_of_its_kinetic_energy": {"O#3": 0.46, "Si#1": 0.23, "Si#2": 0.11, "O#4": 0.1, "O#7": 0.03}, "moves_for_a_longest_of_1": {"Si#1": "-0.48 0.17 -0.19", "Si#2": "-0.35 0.03 -0.11", "O#3": "0.71 -0.50 0.50", "O#4": "0.33 -0.21 0.27", "O#5": "0.11 0.11 -0.11", "O#7": "0.14 0.15 -0.15", "O#8": "0.12 0.07 0.03", "O#9": "0.06 0.02 0.01", "O#10": "0.08 0.00 -0.03"}, "changes_of_bonds_with_those_moves": {"Si#2–O#4": -0.79, "Si#2–O#5": -0.29, "Si#2–O#8": 0.4, "Si#2–O#10": 0.23, "Si#1–O#3": 1.52, "Si#1–O#6": -0.25, "Si#1–O#7": 0.31, "Si#1–O#9": -0.31}, "direction_of_Si#1's_move": "27° from a ⟨111⟩ direction", "isotopes_in_r²SCAN": [{"change": "³⁰Si in place of ²⁸Si at Si#2 and Si#1", "wavenumber_cm⁻¹": 845, "shift_cm⁻¹": -9.5}, {"change": "¹⁸O in place of ¹⁶O at O#3", "wavenumber_cm⁻¹": 840, "shift_cm⁻¹": -15.0}], "by_method_cm⁻¹": {"r²SCAN": 854, "HSE06": 858, "PBEsol": 820, "RPBE": 830}, "methods'_range_as_%_of_their_mean": 4.5}, {"r²SCAN_wavenumber_cm⁻¹": 822, "degeneracy": 1, "lies": "33% above the host's phonon bands", "shares_of_its_kinetic_energy": {"O#4": 0.34, "Si#2": 0.34, "O#3": 0.17, "Si#1": 0.09, "O#8": 0.04}, "moves_for_a_longest_of_1": {"Si#1": "-0.22 0.23 -0.23", "Si#2": "0.61 -0.20 0.39", "O#3": "0.48 -0.37 0.35", "O#4": "-0.68 0.45 -0.58", "O#5": "-0.09 -0.07 0.06", "O#6": "-0.04 -0.05 0.03", "O#8": "-0.20 -0.12 -0.22", "O#9": "-0.03 -0.05 0.06", "O#10": "-0.08 0.11 0.02"}, "changes_of_bonds_with_those_moves": {"Si#2–O#4": 1.74, "Si#2–O#8": -0.82, "Si#2–O#10": -0.37, "Si#1–O#3": 1.08, "Si#1–O#7": -0.15}, "direction_of_Si#2's_move": "20° from a ⟨110⟩ direction", "isotopes_in_r²SCAN": [{"change": "³⁰Si in place of ²⁸Si at Si#2 and Si#1", "wavenumber_cm⁻¹": 810, "shift_cm⁻¹": -11.4}, {"change": "¹⁸O in place of ¹⁶O at O#4", "wavenumber_cm⁻¹": 807, "shift_cm⁻¹": -15.1}], "by_method_cm⁻¹": {"r²SCAN": 822, "HSE06": 828, "PBEsol": 791, "RPBE": 797}, "methods'_range_as_%_of_their_mean": 4.5}, {"r²SCAN_wavenumber_cm⁻¹": 792, "degeneracy": 1, "lies": "28% above the host's phonon bands", "shares_of_its_kinetic_energy": {"O#5": 0.49, "Si#2": 0.25, "O#7": 0.12, "Si#1": 0.06}, "moves_for_a_longest_of_1": {"Si#1": "-0.14 -0.10 0.20", "Si#2": "0.22 0.41 -0.28", "O#3": "0.10 -0.04 0.03", "O#5": "-0.43 -0.64 0.64", "O#7": "0.22 0.31 -0.32", "O#8": "-0.02 -0.05 0.03", "O#9": "-0.05 -0.05 -0.09", "O#10": "0.10 -0.13 -0.08"}, "changes_of_bonds_with_those_moves": {"Si#2–O#4": -0.16, "Si#2–O#5": 1.52, "Si#2–O#8": -0.23, "Si#2–O#10": 0.14, "Si#1–O#6": -0.16, "Si#1–O#7": 0.75}, "direction_of_Si#2's_move": "15° from a ⟨111⟩ direction", "isotopes_in_r²SCAN": [{"change": "³⁰Si in place of ²⁸Si at Si#2 and Si#1", "wavenumber_cm⁻¹": 784, "shift_cm⁻¹": -7.9}, {"change": "¹⁸O in place of ¹⁶O at O#5", "no_value": "It then mixes with other modes, or no longer counts as local."}], "by_method_cm⁻¹": {"r²SCAN": 792, "HSE06": 796, "PBEsol": 758, "RPBE": 770}, "methods'_range_as_%_of_their_mean": 4.8}, {"r²SCAN_wavenumber_cm⁻¹": 776, "degeneracy": 1, "lies": "25% above the host's phonon bands", "shares_of_its_kinetic_energy": {"Si#1": 0.4, "O#6": 0.2, "O#7": 0.11, "O#9": 0.1, "O#5": 0.05, "Si#2": 0.04}, "moves_for_a_longest_of_1": {"Si#1": "0.23 -0.35 -0.91", "Si#2": "0.08 0.17 -0.26", "O#3": "0.12 -0.01 0.13", "O#4": "0.13 -0.03 0.15", "O#5": "-0.21 -0.31 0.30", "O#6": "-0.48 0.51 0.60", "O#7": "-0.33 -0.36 0.49", "O#9": "0.31 0.43 0.40", "O#10": "-0.05 0.04 0.08"}, "changes_of_bonds_with_those_moves": {"Si#2–O#4": -0.35, "Si#2–O#5": 0.77, "Si#2–O#10": -0.19, "Si#1–O#3": 0.27, "Si#1–O#6": 1.82, "Si#1–O#7": -1.16, "Si#1–O#9": -1.29}, "direction_of_Si#1's_move": "24° from a ⟨100⟩ direction", "isotopes_in_r²SCAN": [{"change": "³⁰Si in place of ²⁸Si at Si#2 and Si#1", "wavenumber_cm⁻¹": 765, "shift_cm⁻¹": -11.3}]}, {"r²SCAN_wavenumber_cm⁻¹": 763, "degeneracy": 1, "lies": "23% above the host's phonon bands", "shares_of_its_kinetic_energy": {"Si#1": 0.33, "O#7": 0.31, "O#9": 0.09, "Si#2": 0.06, "O#5": 0.04, "O#10": 0.04, "O#6": 0.04}, "moves_for_a_longest_of_1": {"Si#1": "-0.27 -0.73 0.02", "Si#2": "0.08 -0.32 0.02", "O#3": "-0.13 0.14 -0.03", "O#4": "-0.14 0.10 -0.05", "O#5": "0.15 0.24 -0.22", "O#6": "-0.15 0.23 0.21", "O#7": "0.47 0.66 -0.59", "O#8": "0.03 0.07 0.05", "O#9": "0.27 0.37 0.29", "O#10": "-0.20 0.19 0.22"}, "changes_of_bonds_with_those_moves": {"Si#2–O#4": 0.38, "Si#2–O#5": -0.53, "Si#2–O#8": 0.19, "Si#2–O#10": -0.57, "Si#1–O#3": -0.34, "Si#1–O#6": 0.58, "Si#1–O#7": 1.57, "Si#1–O#9": -1.12}, "direction_of_Si#1's_move": "20° from a ⟨100⟩ direction", "isotopes_in_r²SCAN": [{"change": "³⁰Si in place of ²⁸Si at Si#2 and Si#1", "wavenumber_cm⁻¹": 752, "shift_cm⁻¹": -10.6}, {"change": "¹⁸O in place of ¹⁶O at O#7", "wavenumber_cm⁻¹": 748, "shift_cm⁻¹": -14.7}]}, {"r²SCAN_wavenumber_cm⁻¹": 761, "degeneracy": 1, "lies": "23% above the host's phonon bands", "motion": "It mainly stretches O#10–Si#2.", "shares_of_its_kinetic_energy": {"O#10": 0.54, "Si#2": 0.31, "Si#1": 0.03, "O#4": 0.03, "O#9": 0.02}, "moves_for_a_longest_of_1": {"Si#1": "-0.03 -0.17 -0.06", "Si#2": "-0.23 0.26 0.46", "O#3": "-0.04 0.03 -0.06", "O#4": "-0.13 0.07 -0.15", "O#5": "0.03 0.01 -0.07", "O#6": "-0.04 0.08 0.06", "O#7": "0.04 0.06 -0.03", "O#8": "-0.02 -0.03 -0.06", "O#9": "0.10 0.12 0.11", "O#10": "0.56 -0.57 -0.60"}, "changes_of_bonds_with_those_moves": {"Si#2–O#4": 0.19, "Si#2–O#5": -0.28, "Si#2–O#8": -0.3, "Si#2–O#10": 1.54, "Si#1–O#3": -0.11, "Si#1–O#6": 0.22, "Si#1–O#7": 0.16, "Si#1–O#9": -0.35}, "direction_of_Si#2's_move": "18° from a ⟨111⟩ direction", "isotopes_in_r²SCAN": [{"change": "³⁰Si in place of ²⁸Si at Si#2 and Si#1", "wavenumber_cm⁻¹": 754, "shift_cm⁻¹": -7.4}, {"change": "¹⁸O in place of ¹⁶O at O#10", "no_value": "It then mixes with other modes, or no longer counts as local."}]}, {"r²SCAN_wavenumber_cm⁻¹": 735, "degeneracy": 1, "lies": "19% above the host's phonon bands", "motion": "It mainly stretches O#8–Si#2.", "shares_of_its_kinetic_energy": {"O#8": 0.47, "Si#2": 0.18, "O#4": 0.14, "O#5": 0.07, "O#10": 0.04}, "moves_for_a_longest_of_1": {"Si#1": "-0.06 0.04 -0.03", "Si#2": "-0.19 -0.38 -0.20", "O#3": "-0.01 0.07 -0.02", "O#4": "-0.33 0.32 -0.29", "O#5": "-0.13 -0.20 0.29", "O#6": "0.11 -0.10 -0.09", "O#7": "-0.07 -0.13 0.11", "O#8": "0.59 0.61 0.54", "O#9": "0.09 0.10 0.08", "O#10": "0.20 -0.11 -0.17"}, "changes_of_bonds_with_those_moves": {"Si#2–O#4": 0.45, "Si#2–O#5": 0.14, "Si#2–O#8": 1.44, "Si#1–O#6": -0.21, "Si#1–O#7": -0.18, "Si#1–O#9": -0.18}, "isotopes_in_r²SCAN": [{"change": "³⁰Si in place of ²⁸Si at Si#2 and Si#1", "wavenumber_cm⁻¹": 730, "shift_cm⁻¹": -5.2}, {"change": "¹⁸O in place of ¹⁶O at O#8", "wavenumber_cm⁻¹": 715, "shift_cm⁻¹": -20.6}]}, {"r²SCAN_wavenumber_cm⁻¹": 731, "degeneracy": 1, "lies": "18% above the host's phonon bands", "shares_of_its_kinetic_energy": {"O#9": 0.33, "O#6": 0.3, "Si#1": 0.15, "O#7": 0.07, "O#3": 0.05, "O#8": 0.03}, "moves_for_a_longest_of_1": {"Si#1": "0.52 0.00 0.03", "Si#2": "-0.13 -0.13 -0.01", "O#3": "0.24 -0.20 0.20", "O#4": "-0.11 0.04 -0.04", "O#5": "0.05 0.08 -0.06", "O#6": "-0.59 0.49 0.55", "O#7": "0.14 0.32 -0.31", "O#8": "0.17 0.16 0.18", "O#9": "-0.62 -0.61 -0.50", "O#10": "0.07 -0.09 -0.07"}, "changes_of_bonds_with_those_moves": {"Si#2–O#5": -0.25, "Si#2–O#8": 0.45, "Si#2–O#10": 0.13, "Si#1–O#6": 1.2, "Si#1–O#7": 0.18, "Si#1–O#9": 1.28}, "isotopes_in_r²SCAN": [{"change": "³⁰Si in place of ²⁸Si at Si#2 and Si#1", "wavenumber_cm⁻¹": 726, "shift_cm⁻¹": -4.7}]}], "light_atoms_in_r²SCAN": [{"atom": "Si#2", "neighbours_Å": {"O#4": 1.661, "O#5": 1.684, "O#8": 1.69, "O#10": 1.693}, "principal_axes": [{"axis": "-0.89 0.10 -0.45", "force_constant_eV/Å²": 40.3, "own_wavenumber_cm⁻¹": 626, "quartiles_cm⁻¹": [280, 580, 820]}, {"axis": "0.35 0.79 -0.51", "force_constant_eV/Å²": 33.5, "own_wavenumber_cm⁻¹": 570, "quartiles_cm⁻¹": [270, 500, 790]}, {"axis": "-0.30 0.61 0.73", "force_constant_eV/Å²": 32.0, "own_wavenumber_cm⁻¹": 557, "quartiles_cm⁻¹": [270, 510, 760]}]}, {"atom": "Si#1", "neighbours_Å": {"O#3": 1.658, "O#6": 1.687, "O#7": 1.69, "O#9": 1.691}, "principal_axes": [{"axis": "-0.93 0.14 -0.34", "force_constant_eV/Å²": 37.4, "own_wavenumber_cm⁻¹": 603, "quartiles_cm⁻¹": [250, 530, 820]}, {"axis": "-0.20 0.60 0.78", "force_constant_eV/Å²": 36.4, "own_wavenumber_cm⁻¹": 595, "quartiles_cm⁻¹": [290, 600, 780]}, {"axis": "0.31 0.79 -0.53", "force_constant_eV/Å²": 32.0, "own_wavenumber_cm⁻¹": 557, "quartiles_cm⁻¹": [260, 500, 760]}]}], "bonds_by_method_Å": {"mean from Si#2 to O#4, O#5, O#8 and O#10": {"r²SCAN": 1.682, "HSE06": 1.68, "PBEsol": 1.696, "RPBE": 1.695}, "mean from Si#1 to O#3, O#6, O#7 and O#9": {"r²SCAN": 1.681, "HSE06": 1.68, "PBEsol": 1.695, "RPBE": 1.694}}, "host_crystal": {"primitive_cell_Å": ["5.3045 5.3045 5.3045", "5.3045 -5.3045 -5.3045", "-5.3045 5.3045 -5.3045"], "supercell_matrices": {"80 sites": [[1, 0, 1], [0, 1, 1], [-1, -1, 0]]}}, "run_times": ["r²SCAN relaxation, force constants and local modes, in VASP, in the small cell (80 atoms): 6,332 s on 16 vCPUs (AMD EPYC).", "HSE06 relaxation and displacements, in VASP, in the small cell (80 atoms): 4,443 s on 32 vCPUs (AMD EPYC).", "PBEsol relaxation and displacements, in VASP, in the small cell (80 atoms): 811 s on 16 vCPUs (AMD EPYC).", "RPBE relaxation and displacements, in VASP, in the small cell (80 atoms): 1,312 s on 16 vCPUs (AMD EPYC).", "r²SCAN single point at another spin, in VASP, in the small cell (80 atoms): 368 s on 16 vCPUs (AMD EPYC)."]}